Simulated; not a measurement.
{"series": "Paramagnetic pairs with Mg on a site of Zn in crystalline InGaZnO₄, with Ga and Zn ordered in rows, at the charge 0", "what_changes": "its partner (a small v is a vacancy)", "about": "These values are gathered from the members' own records, and the series may have further members that aren't given here. A pair of members is compared in the methods that have both. The methods disagree on it if two put it in opposite orders, each by more than any stated margin, and it's otherwise too close to tell if one is within that margin. Signs are counted likewise. A percentage is null where the mean size is within the margin. Agreement between methods doesn't show that they're right.", "quantities": [{"quantity": "the principal hyperfine coupling of ⁶⁹Ga, for the shell and along the axis where it's largest in HSE06, in MHz", "methods_and_checks": ["These are calculated by DFT in VASP, in HSE06, a dielectric-dependent PBE0, r²SCAN and PBEsol, all at HSE06's static structure, with no spin–orbit coupling. Even in the hybrids, a small isotropic part can be off by tens of per cent or more for that reason, as each record's tests on radicals show. Each cell has one k-point. For the same spin density a coupling goes as 1/S. Against measured couplings, HSE06's median error in size was 7% for nuclei other than transition-metal guests' own, which passed our check, and 39% for those, which missed it: d³ and d⁵ ions were too small, and the d⁷ and d⁸ ions of Co, Ni and Cu too large."], "members": [{"member": "F_i, S = 1/2", "note": "perhaps not the lowest state", "HSE06": -81.9, "DD-PBE0": -81.4, "r²SCAN": -78.0, "PBEsol": -62.3}, {"member": "Li_Zn, S = 1/2", "HSE06": -84.3, "DD-PBE0": -83.5, "r²SCAN": -81.6, "PBEsol": -70.4}, {"member": "Zn_Ga, S = 1/2", "HSE06": -69.0, "DD-PBE0": -68.3, "r²SCAN": -57.3, "PBEsol": -47.1}], "agreement": {"margin": 1.0, "all methods": {"on_each_member's_sign": {"agree": 3, "disagree": 0}, "on_each_pair's_order": {"agree": 3, "disagree": 0}}, "DD-PBE0 against HSE06": {"on_each_member's_sign": {"agree": 3, "disagree": 0}, "on_each_pair's_order": {"agree": 3, "disagree": 0}, "mean_difference": 0.667, "mean_absolute_difference_as_percent_of_the_mean_size": 0.9, "mean_absolute_difference_in_changes_between_members_as_percent_of_their_mean_size": 2.0}, "r²SCAN against HSE06": {"on_each_member's_sign": {"agree": 3, "disagree": 0}, "on_each_pair's_order": {"agree": 3, "disagree": 0}, "mean_difference": 6.1, "mean_absolute_difference_as_percent_of_the_mean_size": 7.8, "mean_absolute_difference_in_changes_between_members_as_percent_of_their_mean_size": 58.8}, "PBEsol against HSE06": {"on_each_member's_sign": {"agree": 3, "disagree": 0}, "on_each_pair's_order": {"agree": 3, "disagree": 0}, "mean_difference": 18.5, "mean_absolute_difference_as_percent_of_the_mean_size": 23.6, "mean_absolute_difference_in_changes_between_members_as_percent_of_their_mean_size": 52.3}}}, {"quantity": "the principal hyperfine coupling of ¹¹⁵In, for the shell and along the axis where it's largest in HSE06, in MHz", "methods_and_checks": ["These are calculated by DFT in VASP, in HSE06, a dielectric-dependent PBE0, r²SCAN and PBEsol, all at HSE06's static structure, with no spin–orbit coupling. Even in the hybrids, a small isotropic part can be off by tens of per cent or more for that reason, as each record's tests on radicals show. Each cell has one k-point. For the same spin density a coupling goes as 1/S. Against measured couplings, HSE06's median error in size was 7% for nuclei other than transition-metal guests' own, which passed our check, and 39% for those, which missed it: d³ and d⁵ ions were too small, and the d⁷ and d⁸ ions of Co, Ni and Cu too large."], "members": [{"member": "F_i, S = 1/2", "note": "perhaps not the lowest state", "HSE06": -6.85, "DD-PBE0": -6.74, "r²SCAN": -7.83, "PBEsol": -7.35}, {"member": "Li_Zn, S = 1/2", "HSE06": -16.4, "DD-PBE0": -15.9, "r²SCAN": -15.8, "PBEsol": -17.3}, {"member": "Zn_Ga, S = 1/2", "HSE06": -12.9, "DD-PBE0": -12.4, "r²SCAN": -13.1, "PBEsol": -7.81}], "agreement": {"margin": 1.0, "all methods": {"on_each_member's_sign": {"agree": 3, "disagree": 0}, "on_each_pair's_order": {"agree": 2, "disagree": 0, "too_close_to_tell": 1}}, "DD-PBE0 against HSE06": {"on_each_member's_sign": {"agree": 3, "disagree": 0}, "on_each_pair's_order": {"agree": 3, "disagree": 0}, "mean_difference": 0.37, "mean_absolute_difference_as_percent_of_the_mean_size": 3.1, "mean_absolute_difference_in_changes_between_members_as_percent_of_their_mean_size": 4.1}, "r²SCAN against HSE06": {"on_each_member's_sign": {"agree": 3, "disagree": 0}, "on_each_pair's_order": {"agree": 3, "disagree": 0}, "mean_difference": -0.193, "mean_absolute_difference_as_percent_of_the_mean_size": 4.9, "mean_absolute_difference_in_changes_between_members_as_percent_of_their_mean_size": 16.5}, "PBEsol against HSE06": {"on_each_member's_sign": {"agree": 3, "disagree": 0}, "on_each_pair's_order": {"agree": 2, "disagree": 0, "too_close_to_tell": 1}, "mean_difference": 1.23, "mean_absolute_difference_as_percent_of_the_mean_size": 18.0, "mean_absolute_difference_in_changes_between_members_as_percent_of_their_mean_size": 62.7}}}, {"quantity": "the principal hyperfine coupling of ¹⁷O, for the shell and along the axis where it's largest in HSE06, in MHz", "methods_and_checks": ["These are calculated by DFT in VASP, in HSE06, a dielectric-dependent PBE0, r²SCAN and PBEsol, all at HSE06's static structure, with no spin–orbit coupling. Even in the hybrids, a small isotropic part can be off by tens of per cent or more for that reason, as each record's tests on radicals show. Each cell has one k-point. For the same spin density a coupling goes as 1/S. Against measured couplings, HSE06's median error in size was 7% for nuclei other than transition-metal guests' own, which passed our check, and 39% for those, which missed it: d³ and d⁵ ions were too small, and the d⁷ and d⁸ ions of Co, Ni and Cu too large."], "members": [{"member": "F_i, S = 1/2", "note": "perhaps not the lowest state", "HSE06": -247.0, "DD-PBE0": -246.0, "r²SCAN": -265.0, "PBEsol": -188.0}, {"member": "Li_Zn, S = 1/2", "HSE06": -304.0, "DD-PBE0": -304.0, "r²SCAN": -318.0, "PBEsol": -184.0}, {"member": "Zn_Ga, S = 1/2", "HSE06": -290.0, "DD-PBE0": -290.0, "r²SCAN": -242.0, "PBEsol": -140.0}], "agreement": {"margin": 1.0, "all methods": {"on_each_member's_sign": {"agree": 3, "disagree": 0}, "on_each_pair's_order": {"agree": 1, "disagree": 2}}, "DD-PBE0 against HSE06": {"on_each_member's_sign": {"agree": 3, "disagree": 0}, "on_each_pair's_order": {"agree": 3, "disagree": 0}, "mean_difference": 0.333, "mean_absolute_difference_as_percent_of_the_mean_size": 0.1, "mean_absolute_difference_in_changes_between_members_as_percent_of_their_mean_size": 1.8}, "r²SCAN against HSE06": {"on_each_member's_sign": {"agree": 3, "disagree": 0}, "on_each_pair's_order": {"agree": 2, "disagree": 1}, "mean_difference": 5.33, "mean_absolute_difference_as_percent_of_the_mean_size": 9.5, "mean_absolute_difference_in_changes_between_members_as_percent_of_their_mean_size": 115.8}, "PBEsol against HSE06": {"on_each_member's_sign": {"agree": 3, "disagree": 0}, "on_each_pair's_order": {"agree": 1, "disagree": 2}, "mean_difference": 110.0, "mean_absolute_difference_as_percent_of_the_mean_size": 39.1, "mean_absolute_difference_in_changes_between_members_as_percent_of_their_mean_size": 159.6}}}, {"quantity": "the principal hyperfine coupling of ⁶⁷Zn, for the shell and along the axis where it's largest in HSE06, in MHz", "methods_and_checks": ["These are calculated by DFT in VASP, in HSE06, a dielectric-dependent PBE0, r²SCAN and PBEsol, all at HSE06's static structure, with no spin–orbit coupling. Even in the hybrids, a small isotropic part can be off by tens of per cent or more for that reason, as each record's tests on radicals show. Each cell has one k-point. For the same spin density a coupling goes as 1/S. Against measured couplings, HSE06's median error in size was 7% for nuclei other than transition-metal guests' own, which passed our check, and 39% for those, which missed it: d³ and d⁵ ions were too small, and the d⁷ and d⁸ ions of Co, Ni and Cu too large."], "members": [{"member": "F_i, S = 1/2", "note": "perhaps not the lowest state", "HSE06": -26.9, "DD-PBE0": -26.8, "r²SCAN": -26.7, "PBEsol": -21.6}, {"member": "Li_Zn, S = 1/2", "HSE06": -15.4, "DD-PBE0": -15.2, "r²SCAN": -17.2, "PBEsol": -16.9}, {"member": "Zn_Ga, S = 1/2", "HSE06": -21.2, "DD-PBE0": -21.0, "r²SCAN": -23.7, "PBEsol": -16.3}], "agreement": {"margin": 1.0, "all methods": {"on_each_member's_sign": {"agree": 3, "disagree": 0}, "on_each_pair's_order": {"agree": 2, "disagree": 0, "too_close_to_tell": 1}}, "DD-PBE0 against HSE06": {"on_each_member's_sign": {"agree": 3, "disagree": 0}, "on_each_pair's_order": {"agree": 3, "disagree": 0}, "mean_difference": 0.167, "mean_absolute_difference_as_percent_of_the_mean_size": 0.8, "mean_absolute_difference_in_changes_between_members_as_percent_of_their_mean_size": 0.9}, "r²SCAN against HSE06": {"on_each_member's_sign": {"agree": 3, "disagree": 0}, "on_each_pair's_order": {"agree": 3, "disagree": 0}, "mean_difference": -1.37, "mean_absolute_difference_as_percent_of_the_mean_size": 7.1, "mean_absolute_difference_in_changes_between_members_as_percent_of_their_mean_size": 23.5}, "PBEsol against HSE06": {"on_each_member's_sign": {"agree": 3, "disagree": 0}, "on_each_pair's_order": {"agree": 2, "disagree": 0, "too_close_to_tell": 1}, "mean_difference": 2.9, "mean_absolute_difference_as_percent_of_the_mean_size": 18.4, "mean_absolute_difference_in_changes_between_members_as_percent_of_their_mean_size": 59.1}}}]}